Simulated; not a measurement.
{"reaction": "NiCl2 + SiH2Cl2 → Ni(SiHCl2)Cl + HCl", "what": "Silylation in the gas: the SiHCl2 of SiH2Cl2 takes the place of Cl on Ni, and that leaves with its H.", "about": "One reaction of two uncharged molecules in the gas. The first is a precursor for atomic layer or chemical vapour deposition, a fragment of one or the product of its earlier exchanges, and the other a co-reactant, etchant, by-product or radical that it may meet. Such reactions run where doses overlap, and are only analogues of those on a surface. The reaction was listed by rule, so the same pair may react faster in another way, and its molecules may never have been made. Each is taken as a monomer, though some, such as BH3 and many of Al's, dimerise. Formulas show which atoms are joined, and no multiple bonds.", "method": {"program": "PySCF 2.15.1, in Gaussian basis sets with density fitting. Elements beyond Kr have scalar-relativistic core potentials, and lighter ones no relativity.", "search": "The learned potential OrbMol-v2 searched each molecule's shapes, conformers and spins. It sought the path from random guesses with the bonds half made, and by drawing the free molecules together, and followed each saddle down on both sides. Isomers of one complex are taken to interconvert freely.", "structures": "The lowest few forms of each molecule and the lowest path's saddles were relaxed in ωB97X-D3(BJ), in def2-TZVP with def2-SVP on C and H. So were that path's intermediates, and the reactants' complex and the deepest one where the potential binds them by over 34 kJ/mol, in one whole spin. That functional also gave the harmonic vibrations (by finite differences), the dipoles, the Mayer bond orders and the Hirshfeld charges, whose free atoms are spherical, spin-restricted Hartree–Fock ones. A structure that is marked as repeated is ωB97X-V's instead, as are its vibrations.", "energies": "Single points on those structures in def2-TZVPD, with no counterpoise correction. ωB97M-V is the main method, and each molecule has the spin that is lowest in it. Open shells are unrestricted, and so is a singlet saddle, pair's complex or molecule with a partly filled d shell, where ωB97X-D3(BJ) finds that lower. Those states were tested for stability only in that functional, from which the others start. The d⁰ molecules of Cr, Ru and Os were tested too, unless a doubt says otherwise, but are taken as open shells only where all four functionals prefer that by 8 kJ/mol or more, since exact exchange favours it. Other singlet molecules are restricted and untested. r²SCAN has no exact exchange, and usually puts barriers too low. Spin–orbit coupling is left out, but for the levels of free O, OH and halogen atoms, which are from separate first-order PBE0 runs in our DFT code.", "CCSD(T)": "On restricted Hartree–Fock orbitals with a frozen core, in def2-TZVPP, plus MP2's change on going to def2-QZVPP. It isn't extrapolated to a complete basis. Transition metals' outer s and p shells, and the d shells of Ga to Br and In to I, are correlated in these valence bases with no counterpoise correction, which overbinds their saddles and complexes (by up to 26 kJ/mol, or 39%, in a few tests in MP2).", "thermal_terms": "Ideal gases at 1 bar, of rigid rotors with unscaled harmonic vibrations, each in one conformer. The entropy of modes under about 100 cm⁻¹ is damped by Grimme's formula. All the methods share these terms.", "rates": "Transition-state theory from the free reactants over each saddle, with Eckart's tunnelling. That is in series with their meeting, as hard spheres 5 Å across, and with the products' parting, by detailed balance with such a meeting (or for a single product, with its falling apart at kT/h). They're forward rates, in the limit of high pressure, with any complex in a steady state. An error of 10 kJ/mol changes one eightfold at 300 °C. The shared entropies' error can be tenfold too, and isn't in the spread."}, "known_errors": ["Against measurements on small molecules, ωB97M-V missed three of our five marks. Its reaction enthalpies are off by 7 kJ/mol on average (8%) in 27 cases with no transition metal, which passed, and by 20 (24%) in 14 with one, which missed. Its 16 rates of abstraction are off threefold on average, which passed. Its 12 other rates are off twentyfold, and their changes between like cases by 106%, which missed. The worst are its only two of transition metals: Ti(NMe2)4 with NH3 is ten million times too slow, for no known reason, and Fe(CO)4 with H2, which changes spin, 20,000 times too fast. Its 20 activation energies are off by 7 kJ/mol (42%), which missed. In that order CCSD(T), which lacks that Ti case, is off by 6%, 16%, elevenfold, eightfold and 21%. Four more cases have no calculated rate. Nearly all the rates are of silanes and germanes, and none is of Mo, W, Ru, Rh or Ir, nor of an exchange between centres, a silylation, an addition to an oxo or a transfer of O.", "In 47 random cases with a rate, most of them small, a separate search from other random starts gave one over ten times higher in 1 (2%), by 300,000 times, and over ten times lower in 2.", "DFT refines only the potential's lowest saddle for a stage, unless that fails. "], "molecules": {"NiCl2": {"spin": "triplet", "reacting_bonds": ["Ni–Cl 2.07 Å, order 1.15"], "charges_e": ["Ni +0.41"], "dipole_D": 0.01, "symmetry_number": 2}, "SiH2Cl2": {"spin": "singlet", "reacting_bonds": ["H–Si 1.47 Å, order 0.94"], "dipole_D": 1.23, "symmetry_number": 2}, "Ni(SiHCl2)Cl": {"spin": "singlet", "other_spins_over_it_kJ_mol": {"triplet": {"ωB97M-V": 25.3, "PW6B95-D3(BJ)": 24.3, "PBE0-D3(BJ)": 17.2, "r²SCAN-D4": 43.9}}, "reacting_bonds": ["Ni–Si 2.07 Å, order 1.06"], "charges_e": ["Ni +0.04"], "dipole_D": 3.37, "symmetry_number": 1}, "HCl": {"spin": "singlet", "reacting_bonds": ["H–Cl 1.28 Å, order 0.99"], "dipole_D": 1.26, "symmetry_number": 1}}, "reaction_enthalpy_at_298_K_kJ_mol": {"ωB97M-V": 96.0, "PW6B95-D3(BJ)": 91.4, "PBE0-D3(BJ)": 96.7, "r²SCAN-D4": 75.8, "CCSD(T)": 58.1, "range": "38.6 kJ/mol, 46% of their mean size", "signs": "agree"}, "of_which_zero_point_kJ_mol": -4.8, "reaction_entropy_at_298_K_J_mol_K": -6.7, "ωB97M-V_reaction_free_energy_at_1_bar_kJ_mol": {"100 °C": 98.5, "200 °C": 99.0, "300 °C": 99.4, "400 °C": 99.7}, "paths": [{"whole_spin": "singlet", "tries": 216, "path": "The lowest found. A lower one may exist.", "stages": [{"repeated": "So it was repeated in ωB97X-V, which gave any structure and vibrations here. ", "saddle_between": "the reactants' complex and the products' complex, by descents in DFT", "imaginary_mode_cm-1": "579i", "enthalpy_over_the_free_reactants_at_298_K_kJ_mol": {"ωB97M-V": 76.5, "PW6B95-D3(BJ)": 69.6, "PBE0-D3(BJ)": 63.0, "r²SCAN-D4": 17.6, "CCSD(T)": 20.7, "range": "58.9 kJ/mol, 119% of their mean size", "signs": "agree"}, "of_which_zero_point_kJ_mol": -4.2, "entropy_at_298_K_J_mol_K": -149.6, "parting": ["Ni–Cl 2.09 Å, order 0.85", "H–Si 2.50 Å, order 0.07"], "forming": ["Ni–Si 2.26 Å, order 0.70", "H–Cl 1.74 Å, order 0.32"], "other_bonds_between_the_two": ["Ni–H 1.45 Å, order 0.60", "Cl–Si 2.49 Å, order 0.45"], "charge_on_the_first_reactants_atoms_e": -0.11, "structure_Å": "Ni 0.00 0.00 0.00; Cl 0.20 1.79 1.05; Cl -0.13 -1.66 -1.26; Cl 1.03 -1.12 2.92; Si 0.94 -1.81 0.98; H 1.27 0.59 0.39; H 0.22 -3.08 1.11; Cl 2.85 -2.09 0.34"}]}, {"whole_spin": "triplet", "tries": 240, "path": "The lowest found. A lower one may exist.", "stages": [{"saddle_between": "the reactants' complex and the products' complex, by descents in DFT", "enthalpy_over_the_free_reactants_at_298_K_kJ_mol": {"ωB97M-V": 111.1, "PW6B95-D3(BJ)": 98.4, "PBE0-D3(BJ)": 87.2, "r²SCAN-D4": 75.6, "CCSD(T)": 110.7, "range": "35.5 kJ/mol, 37% of their mean size", "signs": "agree"}, "of_which_zero_point_kJ_mol": -5.9, "entropy_at_298_K_J_mol_K": -140.7, "parting": ["Ni–Cl 2.35 Å, order 0.55", "H–Si 2.03 Å, order 0.24"], "forming": ["Ni–Si 2.34 Å, order 0.65", "H–Cl 1.47 Å, order 0.54"], "other_bonds_between_the_two": ["Ni–Cl 2.47 Å, order 0.36", "Ni–H 1.81 Å, order 0.18"], "charge_on_the_first_reactants_atoms_e": -0.15, "spin_on_them": 1.69, "structure_Å": "Ni 0.00 0.00 0.00; Cl -1.62 0.85 -1.46; Cl 2.04 -0.26 0.51; Cl -1.39 -0.70 1.92; Si -1.14 -2.02 0.28; H -1.33 -0.54 -1.10; H -0.32 -3.16 0.72; Cl -2.98 -2.73 -0.24"}], "lowest_complexes_found": [{"what": "the reactants' complex", "enthalpy_over_the_free_reactants_at_298_K_kJ_mol": {"ωB97M-V": -41.3, "PW6B95-D3(BJ)": -39.8, "PBE0-D3(BJ)": -42.0, "r²SCAN-D4": -38.4, "range": "3.6 kJ/mol, 9% of their mean size", "signs": "agree"}, "entropy_at_298_K_J_mol_K": -133.9, "parting": ["Ni–Cl 2.13 Å, order 0.93", "H–Si 1.47 Å, order 0.95"], "forming": ["Ni–Si 3.52 Å, order 0.00", "H–Cl 3.00 Å, order 0.00"], "other_bonds_between_the_two": ["Ni–Cl 2.39 Å, order 0.41"], "charge_on_the_first_reactants_atoms_e": -0.16, "spin_on_them": 1.94}]}], "rates": {"whole_spin": "singlet", "°C": [100, 200, 300, 400], "log10_rate_constant_cm3_per_molecule_and_s": {"ωB97M-V": [-25.0, -22.5, -20.9, -19.7], "PW6B95-D3(BJ)": [-24.0, -21.8, -20.3, -19.2], "PBE0-D3(BJ)": [-23.5, -21.1, -19.7, -18.7], "r²SCAN-D4": [-20.4, -18.1, -16.6, -15.6], "CCSD(T)": [-18.0, -16.6, -15.9, -15.4], "range": [7.0, 5.9, 5.0, 4.3]}, "ωB97M-V_log10_chance_per_collision": [-15.4, -13.0, -11.5, -10.3], "ωB97M-V_limited_at_300_°C_by": "a saddle", "ωB97M-V_tunnelling_factor_at_the_highest_saddle": [1.0, 1.0, 1.0, 1.0]}, "doubts": ["Some of these results are doubtful; see the notes after them."], "notes_on_the_results": {"doubts": ["CCSD(T) is unsure for Ni(SiHCl2)Cl, whose T1 diagnostic is 0.052.", "CCSD(T) is unsure for the singlet saddle, whose T1 diagnostic is 0.049.", "The rate is the singlet path's, which the reactants in their lowest spins can reach only by a change of spin. That crossing wasn't calculated, and can make it far slower.", "The triplet path, which the reactants enter with no crossing, gives a log10 rate constant of -23.7 at 300 °C in ωB97M-V, which is what would remain if they never crossed on the way in.", "In the product an atom bridges the metal and a Si (Si–Cl 2.15 Å, order 0.87), which its formula doesn't show."]}, "run_times": ["search over shapes, conformers and spins, with the learned potential OrbMol-v2, 4 runs (2 to 6 atoms): 10 to 25 s each on 4 vCPUs (AMD EPYC, Intel Xeon).", "ωB97X-D3(BJ) relaxations and vibrations, and single points in four functionals, in PySCF, 2 runs (3 to 6 atoms): 596 to 5,076 s each on 16 vCPUs (AMD EPYC).", "ωB97X-D3(BJ) relaxations and vibrations, and single points in four functionals, in PySCF, 2 runs (2 to 5 atoms): 8 to 66 s each on 4 vCPUs (AMD EPYC).", "search for a reaction's path, with the learned potential OrbMol-v2, 4 runs (8 atoms): 110 to 314 s each on 16 vCPUs (AMD EPYC, Intel Xeon).", "ωB97X-D3(BJ) saddle search and vibrations, and single points in four functionals, in PySCF, 2 runs (8 atoms): 1,487 to 3,112 s each on 8 vCPUs (AMD EPYC).", "ωB97X-V saddle search and vibrations, and single points in four functionals, in PySCF (8 atoms): 2,144 s on 32 vCPUs (Intel Xeon).", "CCSD(T) in a triple-zeta basis, and MP2 in that and a quadruple-zeta one, in PySCF, 2 runs (8 atoms): 1,080 to 8,339 s each on 16 vCPUs (AMD EPYC).", "ωB97X-D3(BJ) relaxation of a complex, its vibrations, and single points in four functionals, in PySCF (8 atoms): 2,159 s on 8 vCPUs (Intel Xeon).", "CCSD(T) in a triple-zeta basis, and MP2 in that and a quadruple-zeta one, in PySCF, 2 runs (3 to 6 atoms): 410 to 1,157 s each on 8 vCPUs (AMD EPYC, Intel Xeon).", "CCSD(T) in a triple-zeta basis, and MP2 in that and a quadruple-zeta one, in PySCF, 2 runs (2 to 5 atoms): 4 to 63 s each on 4 vCPUs (AMD EPYC)."]}